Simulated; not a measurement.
{"material": "amorphous Si₆₇Sr₂₄Al₉ oxide", "family": "silicate, aluminate and oxynitride glasses", "design": {"Al": 9, "Mg": 0, "Sr": 24, "La": 0, "Y": 0, "Sc": 0, "Ta": 0, "Ti": 0, "nitrogen": 0}, "nominal_atomic_percent": {"Si": 24.68, "Sr": 8.84, "Al": 3.31, "O": 63.17}, "method": "One small cell of this glass, which a learned potential quenched from the melt. r²SCAN in the DFT code relaxed the atoms without spin, in a cell whose volume the potential had set, and HSE06 was run on the result. A gap lies between a cell's highest filled and lowest empty levels at Γ, so tail and defect states count. The formation energy is from the elements' crystals and O₂ and N₂ molecules, with no correction. The quench is many orders of magnitude faster than any real melt's, and the glass has no hydrogen or pores, so a deposited film may be denser or lighter. This composition may crystallise or unmix when it is really melted.", "check_against_measurements": "None of these values has been checked against measurements.", "atoms_in_the_cell": {"Al": 2, "O": 50, "Si": 20, "Sr": 7}, "shows_crystalline_order": false, "formation_energy_ev_per_atom": -3.033, "r2scan_gap_ev": 4.537, "hse06_gap_ev": 5.592, "relaxation": {"converged": true, "steps": 13, "energy_change_ev": -0.167, "largest_force_left_ev_per_angstrom": 0.048}, "structure_from_the_learned_potential": {"cubic_cell_side_angstrom": 10.569, "positions_angstrom": {"Al": [[8.951, 2.121, 10.209], [8.44, 5.848, 3.635]], "O": [[10.248, 8.631, 9.858], [3.797, 3.998, 3.075], [4.83, 8.705, 10.347], [8.294, 4.361, 2.72], [5.294, 2.862, 1.177], [6.066, 0.374, 0.596], [7.449, 0.764, 5.159], [3.025, 5.629, 5.073], [9.226, 2.375, 1.312], [5.672, 6.559, 9.458], [9.297, 2.307, 4.042], [5.463, 1.446, 6.846], [3.402, 4.49, 0.581], [10.033, 2.85, 9.027], [3.067, 6.733, 9.887], [7.599, 8.915, 10.451], [6.24, 3.165, 5.195], [7.523, 7.222, 7.53], [5.437, 8.932, 3.421], [0.858, 8.654, 3.156], [6.365, 5.198, 7.177], [7.907, 5.319, 9.471], [9.182, 0.423, 9.88], [1.669, 8.835, 6.994], [3.29, 10.275, 2.772], [8.198, 5.739, 5.355], [0.106, 6.116, 0.936], [9.682, 1.251, 6.436], [1.741, 2.628, 7.605], [1.408, 4.645, 9.395], [3.696, 9.284, 5.345], [0.323, 3.94, 2.633], [7.157, 6.831, 2.926], [9.571, 10.209, 4.219], [10.123, 6.237, 3.551], [6.056, 10.17, 8.635], [2.033, 5.999, 2.693], [4.599, 6.469, 3.012], [0.834, 0.663, 2.613], [7.234, 2.551, 10.02], [9.449, 9.626, 1.642], [4.763, 1.746, 9.367], [4.138, 8.026, 7.767], [2.035, 10.397, 0.383], [3.948, 4.687, 8.515], [2.804, 2.054, 1.611], [5.964, 7.157, 5.26], [3.529, 10.544, 7.748], [10.494, 4.722, 7.261], [4.969, 0.84, 4.364]], "Si": [[5.883, 1.877, 10.562], [6.873, 6.048, 8.531], [0.691, 3.655, 8.224], [9.07, 0.966, 4.997], [3.362, 5.513, 3.526], [7.008, 6.388, 6.189], [3.232, 9.135, 6.926], [2.25, 0.543, 1.785], [6.177, 9.641, 10.188], [5.805, 7.38, 3.642], [9.44, 3.171, 2.664], [2.97, 5.038, 9.67], [10.475, 9.905, 2.9], [9.15, 9.534, 0.028], [3.763, 3.306, 1.611], [6.074, 1.596, 5.302], [4.319, 9.983, 3.978], [4.939, 0.683, 8.147], [0.463, 5.551, 2.372], [4.374, 7.532, 9.294]], "Sr": [[8.447, 3.473, 6.696], [3.932, 3.751, 6.434], [1.629, 8.111, 0.892], [1.132, 7.288, 5.134], [6.66, 5.032, 0.993], [10.071, 6.336, 9.194], [0.703, 0.377, 8.253]]}}, "structure_relaxed_by_dft": {"cubic_cell_side_angstrom": 10.569, "positions_angstrom": {"Al": [[8.98, 2.098, 10.276], [8.483, 5.858, 3.682]], "O": [[10.204, 8.617, 9.91], [3.807, 4.026, 3.016], [4.815, 8.72, 10.357], [8.365, 4.368, 2.772], [5.255, 2.948, 1.063], [6.025, 0.418, 0.591], [7.42, 0.799, 4.859], [3.056, 5.598, 5.07], [9.247, 2.361, 1.377], [5.654, 6.555, 9.478], [9.39, 2.338, 4.097], [5.791, 1.438, 6.847], [3.211, 4.451, 0.551], [10.066, 2.813, 9.093], [3.071, 6.724, 9.851], [7.573, 8.913, 10.56], [6.091, 3.173, 5.068], [7.483, 7.213, 7.546], [5.474, 8.943, 3.446], [0.878, 8.677, 3.12], [6.341, 5.179, 7.188], [7.884, 5.316, 9.473], [9.136, 0.406, 9.911], [1.699, 8.919, 7.046], [3.282, 10.195, 2.762], [8.172, 5.736, 5.384], [0.084, 6.106, 0.968], [9.48, 1.228, 6.479], [1.677, 2.661, 7.552], [1.39, 4.733, 9.266], [3.632, 9.161, 5.298], [0.386, 3.943, 2.635], [7.172, 6.821, 2.96], [9.672, 10.223, 4.284], [10.168, 6.232, 3.602], [6.141, 10.133, 8.67], [2.047, 6.043, 2.703], [4.598, 6.496, 3.013], [0.865, 0.687, 2.628], [7.269, 2.573, 10.066], [9.463, 9.687, 1.68], [4.847, 1.752, 9.258], [4.14, 8.05, 7.78], [2.02, 10.372, 0.391], [3.98, 4.612, 8.538], [2.879, 1.994, 1.626], [5.92, 7.13, 5.267], [3.703, 0.034, 7.573], [10.328, 4.685, 7.303], [4.844, 0.805, 4.478]], "Si": [[5.878, 1.91, 10.516], [6.841, 6.028, 8.536], [0.625, 3.66, 8.205], [9.044, 0.976, 4.972], [3.373, 5.517, 3.522], [6.972, 6.377, 6.204], [3.26, 9.165, 6.915], [2.256, 0.509, 1.784], [6.175, 9.651, 10.235], [5.813, 7.379, 3.652], [9.51, 3.169, 2.708], [2.946, 5.028, 9.619], [10.502, 9.938, 2.916], [9.135, 9.54, 0.091], [3.72, 3.315, 1.566], [6.069, 1.608, 5.205], [4.292, 9.94, 3.986], [5.113, 0.669, 8.071], [0.485, 5.554, 2.393], [4.375, 7.547, 9.299]], "Sr": [[8.334, 3.418, 6.774], [3.822, 3.671, 6.435], [1.641, 8.085, 0.896], [1.221, 7.393, 5.086], [6.778, 4.979, 1.035], [10.042, 6.353, 9.21], [0.589, 0.423, 8.23]]}}, "run_times": ["a learned potential's quench at 7 K/ps in LAMMPS, 4 melts to a run, 4 runs (399 to 402 atoms): 4,581 to 4,897 s each on 4 vCPUs (AMD EPYC).", "a learned potential's quench of 6 small cells in LAMMPS (79 atoms): 172 s on 4 vCPUs (AMD EPYC).", "r²SCAN relaxation, 6 runs (79 to 81 atoms): 30 to 119 s each on 16 vCPUs (Intel Xeon).", "r²SCAN single point, 6 runs (79 to 81 atoms): 6 to 16 s each on 16 vCPUs (AMD EPYC, Intel Xeon).", "HSE06 single point, 6 runs (79 to 81 atoms): 17 to 45 s each on 16 vCPUs (AMD EPYC, Intel Xeon)."]}